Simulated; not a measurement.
{"material": "amorphous Mg₅₅Si₃₇Ta₈ oxynitride with 8% N", "family": "silicate, aluminate and oxynitride glasses", "design": {"Al": 0, "Mg": 55, "Sr": 0, "La": 0, "Y": 0, "Sc": 0, "Ta": 8, "Ti": 0, "nitrogen": 8}, "nominal_atomic_percent": {"Mg": 22.61, "Si": 15.21, "Ta": 3.29, "O": 54.18, "N": 4.71}, "method": "One small cell of this glass, which a learned potential quenched from the melt. r²SCAN in the DFT code relaxed the atoms without spin, in a cell whose volume the potential had set, and HSE06 was run on the result. A gap lies between a cell's highest filled and lowest empty levels at Γ, so tail and defect states count. The formation energy is from the elements' crystals and O₂ and N₂ molecules, with no correction. The quench is many orders of magnitude faster than any real melt's, and the glass has no hydrogen or pores, so a deposited film may be denser or lighter. This composition may crystallise, unmix or lose nitrogen when it is really melted.", "check_against_measurements": "None of these values has been checked against measurements.", "atoms_in_the_cell": {"Mg": 18, "N": 4, "O": 44, "Si": 11, "Ta": 4}, "shows_crystalline_order": false, "formation_energy_ev_per_atom": -2.774, "r2scan_gap_ev": 3.683, "hse06_gap_ev": 4.664, "relaxation": {"converged": true, "steps": 9, "energy_change_ev": -0.207, "largest_force_left_ev_per_angstrom": 0.028}, "structure_from_the_learned_potential": {"cubic_cell_side_angstrom": 9.99, "positions_angstrom": {"Mg": [[0.319, 6.793, 2.307], [4.321, 5.243, 2.98], [4.394, 8.582, 3.347], [7.533, 8.941, 2.137], [6.181, 5.92, 5.092], [8.75, 7.418, 7.419], [3.969, 6.151, 7.566], [7.204, 1.208, 9.375], [8.983, 5.363, 9.478], [9.336, 2.915, 1.368], [6.993, 1.477, 6.038], [5.422, 8.255, 9.524], [1.89, 5.443, 4.891], [4.128, 0.963, 7.19], [5.927, 3.948, 0.437], [2.406, 9.061, 9.108], [8.832, 7.655, 4.619], [1.581, 0.023, 2.259]], "N": [[0.155, 1.338, 5.262], [0.092, 8.626, 6.334], [5.186, 2.658, 6.474], [1.116, 2.131, 7.468]], "O": [[5.806, 5.246, 7.254], [9.107, 7.431, 9.358], [0.015, 4.619, 2.15], [2.589, 6.791, 6.221], [9.952, 3.615, 9.528], [3.047, 0.098, 0.853], [2.571, 9.317, 3.968], [5.622, 0.053, 6.173], [4.905, 2.676, 3.812], [9.086, 5.495, 7.537], [8.743, 9.454, 3.685], [5.189, 7.866, 7.626], [2.662, 2.823, 5.347], [4.371, 5.137, 0.826], [5.175, 7.699, 4.919], [8.234, 0.809, 7.587], [8.251, 9.753, 0.446], [7.694, 1.773, 4.066], [6.507, 3.068, 8.797], [7.44, 5.229, 0.704], [2.452, 4.597, 3.197], [4.852, 2.189, 1.217], [2.641, 4.651, 8.218], [0.358, 4.1, 5.641], [6.221, 5.591, 3.043], [3.655, 7.121, 2.305], [0.082, 1.458, 2.556], [3.509, 7.423, 9.555], [0.854, 7.081, 4.224], [4.318, 4.888, 4.988], [2.026, 3.137, 0.982], [7.395, 2.36, 1.378], [6.303, 7.613, 1.162], [0.513, 9.675, 8.993], [7.4, 7.988, 6.147], [8.342, 7.093, 2.565], [5.332, 0.275, 9.447], [1.822, 5.861, 0.963], [3.342, 1.86, 8.963], [8.235, 5.691, 5.09], [2.521, 9.579, 7.027], [7.716, 3.491, 6.479], [0.575, 8.549, 1.315], [5.832, 9.947, 2.732]], "Si": [[9.209, 0.997, 3.869], [8.836, 4.691, 6.177], [1.595, 4.443, 1.863], [3.392, 6.439, 0.862], [4.262, 3.282, 5.215], [1.113, 2.612, 5.847], [7.059, 6.322, 1.858], [9.542, 8.832, 0.073], [4.13, 1.127, 0.213], [6.221, 3.7, 7.332], [5.829, 8.432, 6.238]], "Ta": [[1.865, 8.374, 5.527], [1.786, 3.245, 8.969], [6.167, 1.773, 2.713], [0.015, 0.421, 7.156]]}}, "structure_relaxed_by_dft": {"cubic_cell_side_angstrom": 9.99, "positions_angstrom": {"Mg": [[0.337, 6.818, 2.33], [4.312, 5.319, 2.978], [4.378, 8.597, 3.383], [7.565, 8.9, 2.117], [6.186, 5.843, 5.039], [8.805, 7.428, 7.44], [3.981, 6.203, 7.578], [7.196, 1.225, 9.421], [9.047, 5.372, 9.467], [9.267, 3.0, 1.44], [6.97, 1.486, 5.994], [5.443, 8.249, 9.504], [1.799, 5.445, 4.873], [4.241, 0.857, 7.263], [5.927, 3.97, 0.439], [2.415, 9.085, 9.109], [8.825, 7.626, 4.612], [1.596, 0.039, 2.31]], "N": [[0.089, 1.351, 5.278], [0.114, 8.685, 6.388], [5.12, 2.632, 6.51], [1.094, 2.136, 7.461]], "O": [[5.759, 5.228, 7.27], [9.199, 7.45, 9.37], [0.058, 4.656, 2.163], [2.622, 6.766, 6.178], [9.951, 3.614, 9.58], [3.041, 0.113, 0.878], [2.563, 9.312, 4.03], [5.677, 0.019, 6.12], [4.863, 2.517, 3.864], [9.067, 5.501, 7.525], [8.733, 9.437, 3.702], [5.25, 7.867, 7.601], [2.599, 2.879, 5.294], [4.384, 5.175, 0.811], [5.263, 7.67, 4.891], [8.166, 0.791, 7.596], [8.241, 9.736, 0.425], [7.651, 1.742, 4.031], [6.471, 3.041, 8.807], [7.499, 5.201, 0.681], [2.469, 4.677, 3.186], [4.846, 2.194, 1.205], [2.559, 4.67, 8.228], [0.303, 4.105, 5.626], [6.23, 5.521, 2.979], [3.69, 7.173, 2.272], [0.038, 1.467, 2.558], [3.518, 7.436, 9.522], [0.823, 7.109, 4.264], [4.396, 4.826, 4.939], [2.08, 3.188, 0.974], [7.361, 2.354, 1.373], [6.341, 7.575, 1.121], [0.524, 9.755, 9.025], [7.471, 7.977, 6.159], [8.348, 7.072, 2.552], [5.279, 0.281, 9.398], [1.835, 5.909, 0.957], [3.317, 1.859, 8.958], [8.192, 5.66, 5.067], [2.674, 9.483, 7.066], [7.663, 3.481, 6.483], [0.563, 8.597, 1.359], [5.858, 9.923, 2.674]], "Si": [[9.18, 0.985, 3.861], [8.783, 4.682, 6.174], [1.629, 4.479, 1.843], [3.407, 6.471, 0.843], [4.225, 3.248, 5.218], [1.072, 2.627, 5.846], [7.087, 6.286, 1.827], [9.573, 8.867, 0.089], [4.102, 1.143, 0.21], [6.163, 3.685, 7.353], [5.911, 8.407, 6.213]], "Ta": [[1.886, 8.383, 5.591], [1.762, 3.24, 8.972], [6.129, 1.742, 2.707], [9.945, 0.457, 7.181]]}}, "run_times": ["a learned potential's quench at 7 K/ps in LAMMPS, 4 melts to a run, 4 runs (399 to 401 atoms): 4,792 to 4,815 s each on 4 vCPUs (AMD EPYC).", "a learned potential's quench of 6 small cells in LAMMPS (80 atoms): 246 s on 4 vCPUs (AMD EPYC).", "r²SCAN relaxation, 6 runs (78 to 81 atoms): 21 to 76 s each on 16 vCPUs (AMD EPYC).", "r²SCAN single point, 6 runs (78 to 81 atoms): 5 to 8 s each on 16 vCPUs (AMD EPYC).", "HSE06 single point, 6 runs (78 to 81 atoms): 26 to 54 s each on 16 vCPUs (AMD EPYC)."]}